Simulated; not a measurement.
{"property": "ideal biaxial strength", "host": "Al3Sc", "host_structure": "L1₂", "load": "biaxial tension in (1 1 1)", "series": ["Ideal strengths of L1₂ Al3Sc", "The ideal strength of L1₂ crystals in biaxial tension in (1 1 1)"], "definition": "The crystal is stretched equally along x and y, in (1 1 1), as in a strained film. It is free along the normal, and its atoms relax. The stress is the mean of xx and yy. The x axis is along [1 -1 0]. The ideal strength is the first peak of the true stress against the engineering strain, along a path that keeps the cell's periodicity and the symmetry that the load leaves. It is an upper bound for a crystal with no defects, and real ones usually fail far below it.", "method": "r²SCAN, PBEsol and RPBE each relaxed the crystal and followed its own path, in VASP 6.6.1 (a patched build), in a cell of 4 atoms with 2,662 k-points and Methfessel–Paxton smearing of 0.2 eV. All values are from plane waves to 600 eV and the PAW datasets Al and Sc_sv_GW. Stresses were corrected for the basis's Pulay stress. An optimiser of ours relaxed whatever the load's symmetry leaves free, until what was left should change the stress by about 1% or 0.02 GPa, though a point, even the peak, can be some 6% high where the crystal is about to give way. The highest point was then nudged, within that symmetry, and relaxed again more tightly. A fall of under 2% or 0.12 GPa isn't counted as a peak. The peak is the highest calculated point, so its strain can be off by half a step, and its stress can be about 2% low. The runs had no spin, and at the highest stress a start from parallel moments found no lower state. r²SCAN's path was tested near its highest stress, and further back if it was unstable there. The test took the phonons by finite displacements (Phonopy), at the 8 wavevectors of a supercell of 32 atoms with 125 k-points, and long waves in every direction from the elastic constants under that stress. It misses instabilities at other wavevectors, and any that has healed by that strain. Wavevectors are in the conventional cell's reciprocal vectors. A long wave's stiffness isn't given where a phonon at Γ is imaginary. There is no spin–orbit coupling, zero-point motion or temperature.", "known_errors": "Values of this sort haven't been checked against measurements. In a sample of cases, a finer k-mesh with less smearing moved most peaks by under 1%, but several metals' by up to 7%. Where a curve pauses, the mesh can also decide whether that pause counts as the first peak, and so change the value severalfold. Single points in a second code, our DFT code, on the same structures gave most peak stresses within 2%, and all over 1 GPa within 6%. A metal's first slope is less certain than its peak. ", "peak_stress_GPa": {"r2SCAN": 14.4, "PBEsol": 14.1, "RPBE": 12.4}, "agreement": "The methods span 2 GPa, or 15% of their mean size.", "strain_at_the_peak_percent": {"r2SCAN": 20.0, "PBEsol": 22.0, "RPBE": 22.0}, "how_the_path_ends": {"r2SCAN, PBEsol and RPBE": "The stress passes through a smooth peak."}, "earlier_instability": "In r²SCAN the path becomes unstable at about 10.7% strain and 12.8 GPa, which is 89% of its highest stress, by a soft phonon at Γ. Beyond that the crystal would leave this path. It may fail there, or turn into a less symmetric form that carries more, which wasn't followed.", "peak_stress_over_modulus_under_this_load_r2SCAN": 0.061, "unstrained_crystal": {"space_group": "Pm-3m (221)", "conventional_cell_to_which_the_indices_refer": {"r2SCAN": {"a_ang": 4.083}, "PBEsol": {"a_ang": 4.073}, "RPBE": {"a_ang": 4.136}}, "modulus_under_this_load_from_the_elastic_constants_r2SCAN_GPa": 234, "the_same_from_a_parabola_through_the_path's_first_three_points_r2SCAN_GPa": 235, "structure_r2SCAN": {"cell_ang": [[2.887, 1.667, 2.357], [-2.887, 1.667, 2.357], [0.0, -3.334, 2.357]], "atoms_ang": ["Al -1.443 -0.833 2.357", "Al 1.443 -0.833 2.357", "Al 0.000 1.667 2.357", "Sc 0.000 0.000 0.000"]}}, "path_r2SCAN": {"columns": ["strain_percent", "stress_GPa", "energy_meV_per_atom", "volume_change_percent", "strain_along_z_percent", "the_Al–Al_bond_that_stretches_most_ang"], "rows": ["0.0 | 0.0 | 0.0 | 0.0 | 0.0 | 2.887", "0.8 | 1.79 | 1.5 | 1.3 | -0.3 | 2.91", "2.0 | 4.13 | 9.2 | 3.3 | -0.7 | 2.945", "4.0 | 7.17 | 34.0 | 6.4 | -1.6 | 3.002", "6.0 | 9.49 | 70.6 | 9.6 | -2.5 | 3.06", "8.0 | 11.3 | 116.9 | 12.9 | -3.2 | 3.118", "10.0 | 12.5 | 170.3 | 16.2 | -4.0 | 3.176", "12.0 | 13.4 | 229.0 | 19.4 | -4.8 | 3.233", "14.0 | 13.9 | 291.1 | 22.6 | -5.7 | 3.291", "16.0 | 14.1 | 355.3 | 25.7 | -6.6 | 3.349", "18.0 | 14.3 | 421.0 | 29.0 | -7.4 | 3.407", "20.0 | 14.4 | 488.0 | 32.3 | -8.1 | 3.464", "22.0 | 14.4 | 555.8 | 35.6 | -8.9 | 3.522", "24.0 | 14.1 | 623.3 | 38.6 | -9.9 | 3.58", "26.0 | 13.6 | 689.3 | 41.1 | -11.1 | 3.638"]}, "tests_of_stability_r2SCAN": {"columns": ["strain_percent", "lowest_phonon", "stiffness_of_the_softest_long_wave_GPa"], "rows": ["8.0 | 2.79 THz at q = (0.5, 0.5, 0.5) | 34.8", "10.0 | 1.51 THz at Γ | 21.1", "12.0 | 2.01i THz at Γ | –", "14.0 | 2.97i THz at Γ | –"]}, "path_PBEsol_strain_percent_and_stress_GPa": "0.0 -0.02; 0.8 1.69; 2.0 3.91; 4.0 6.78; 6.0 9.01; 8.0 10.7; 10.0 11.9; 12.0 12.8; 14.0 13.3; 16.0 13.7; 18.0 13.9; 20.0 14.1; 22.0 14.1; 24.0 13.9; 26.0 13.2", "path_RPBE_strain_percent_and_stress_GPa": "0.0 0.0; 0.8 1.51; 2.0 3.46; 4.0 5.97; 6.0 7.9; 8.0 9.35; 10.0 10.4; 12.0 11.2; 14.0 11.7; 16.0 12.0; 18.0 12.2; 20.0 12.4; 22.0 12.4; 24.0 12.2; 26.0 11.7", "at_the_highest_stress_r2SCAN": {"space_group": "R-3m (166)", "stresses_xx_yy_zz_yz_xz_xy_GPa_tension_positive": [14.4, 14.4, 0.0, 0.0, 0.0, 0.0], "bonds_in_the_cell_with_their_lengths_unstrained_and_here_ang": ["6 Al–Sc: 2.89 to 3.46", "6 Al–Al: 2.89 to 3.46", "6 Al–Al: 2.89 to 2.95", "6 Al–Sc: 2.89 to 2.95"], "structure": {"cell_ang": [[3.464, 2.0, 2.165], [-3.464, 2.0, 2.165], [0.0, -4.0, 2.165]], "atoms_ang": ["Al -1.732 -1.000 2.165", "Al 1.732 -1.000 2.165", "Al 0.000 2.000 2.165", "Sc 0.000 0.000 0.000"]}}, "run_times": ["r²SCAN relaxation of the crystal, in VASP (4 atoms): 341 s on 16 vCPUs (AMD EPYC).", "r²SCAN relaxations along the path, in VASP, 2 runs (4 atoms): 382 to 1,219 s each on 16 vCPUs (Intel Xeon).", "r²SCAN single point at the peak, and a trial of moments, in VASP (4 atoms): 441 s on 16 vCPUs (AMD EPYC).", "r²SCAN phonons and stiffness of the unstrained crystal, in VASP (32 atoms): 1,133 s on 32 vCPUs (AMD EPYC).", "r²SCAN phonons and stiffness of the strained crystal, in VASP, 4 runs (32 atoms): 3,041 to 3,408 s each on 32 vCPUs (AMD EPYC, Intel Xeon).", "PBEsol relaxation of the crystal, in VASP (4 atoms): 27 s on 16 vCPUs (AMD EPYC).", "PBEsol relaxations along the path, in VASP (4 atoms): 655 s on 16 vCPUs (AMD EPYC).", "RPBE relaxation of the crystal, in VASP (4 atoms): 42 s on 16 vCPUs (Intel Xeon).", "RPBE relaxations along the path, in VASP (4 atoms): 681 s on 16 vCPUs (AMD EPYC)."]}